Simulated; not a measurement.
{"series": "Adsorption of trimethylsilyl compounds, Me3SiX, on a free monolayer of h-BN", "what_changes": "the group X", "about": "These values are gathered from the members' own records, and the series may have further members that aren't given here. A pair of members is compared in the methods that have both. The methods disagree on it if two put it in opposite orders, each by more than any stated margin, and it's otherwise too close to tell if one is within that margin. Signs are counted likewise. A percentage is null where the mean size is within the margin. Agreement between methods doesn't show that they're right.", "quantities": [{"quantity": "adsorption energy, in eV", "methods_and_checks": ["Plane-wave PAW DFT, with one adsorbate in a periodic slab's cell. A learned potential proposed the poses, r²SCAN+rVV10 relaxed the best, and the other functionals took its lowest structure, which they relaxed again on metals and left as it was elsewhere, so another form may be lower in them. Each value is for the lowest structure found in which the adsorbate stays whole, counted from the clean slab and the free adsorbate, and is negative for binding. A member that reacted in every start, or in effect in its lowest structure, is missing. Reactions weren't searched for and no barrier was calculated, so a member with no remark on a lower product may be only metastable too. Members can also differ in their cell, as each one's coverage shows, and unlike surfaces in their slab's thickness and in how fully they're ended."], "members": [{"member": "SiHMe3", "note": "0.7 per nm²; no bond to the surface; its class is unchecked against measurements", "r²SCAN+rVV10": -0.3, "rev-vdW-DF2": -0.31, "RPBE-D3": -0.34, "HSE06-D3": -0.37, "ωB97M-V": -0.36}, {"member": "SiMe4", "note": "0.7 per nm²; no bond to the surface; its class is unchecked against measurements", "r²SCAN+rVV10": -0.31, "rev-vdW-DF2": -0.31, "RPBE-D3": -0.35, "HSE06-D3": -0.38, "ωB97M-V": -0.37}, {"member": "SiMe3Cl", "note": "0.7 per nm²; no bond to the surface; its class is unchecked against measurements", "r²SCAN+rVV10": -0.34, "rev-vdW-DF2": -0.34, "RPBE-D3": -0.35, "HSE06-D3": -0.41, "ωB97M-V": -0.41}, {"member": "SiMe3(NMe2)", "note": "0.7 per nm²; no bond to the surface; its class is unchecked against measurements", "r²SCAN+rVV10": -0.5, "rev-vdW-DF2": -0.48, "RPBE-D3": -0.5, "HSE06-D3": -0.55, "ωB97M-V": -0.6}, {"member": "SiMe3(NHSiMe3)", "note": "0.7 per nm²; no bond to the surface; its class is unchecked against measurements", "r²SCAN+rVV10": -0.5, "rev-vdW-DF2": -0.49, "RPBE-D3": -0.51, "HSE06-D3": -0.58, "ωB97M-V": -0.6}], "agreement": {"margin": 0.05, "all methods": {"on_each_member's_sign": {"agree": 5, "disagree": 0}, "on_each_pair's_order": {"agree": 6, "disagree": 0, "too_close_to_tell": 4}}, "rev-vdW-DF2 against r²SCAN+rVV10": {"on_each_member's_sign": {"agree": 5, "disagree": 0}, "on_each_pair's_order": {"agree": 6, "disagree": 0, "too_close_to_tell": 4}, "mean_difference": 0.004, "mean_absolute_difference_as_percent_of_the_mean_size": 2.1, "mean_absolute_difference_in_changes_between_members_as_percent_of_their_mean_size": 11.9}, "RPBE-D3 against r²SCAN+rVV10": {"on_each_member's_sign": {"agree": 5, "disagree": 0}, "on_each_pair's_order": {"agree": 6, "disagree": 0, "too_close_to_tell": 4}, "mean_difference": -0.02, "mean_absolute_difference_as_percent_of_the_mean_size": 5.1, "mean_absolute_difference_in_changes_between_members_as_percent_of_their_mean_size": 18.6}, "HSE06-D3 against r²SCAN+rVV10": {"on_each_member's_sign": {"agree": 5, "disagree": 0}, "on_each_pair's_order": {"agree": 6, "disagree": 0, "too_close_to_tell": 4}, "mean_difference": -0.068, "mean_absolute_difference_as_percent_of_the_mean_size": 17.4, "mean_absolute_difference_in_changes_between_members_as_percent_of_their_mean_size": 10.2}, "ωB97M-V against r²SCAN+rVV10": {"on_each_member's_sign": {"agree": 5, "disagree": 0}, "on_each_pair's_order": {"agree": 6, "disagree": 0, "too_close_to_tell": 4}, "mean_difference": -0.078, "mean_absolute_difference_as_percent_of_the_mean_size": 20.0, "mean_absolute_difference_in_changes_between_members_as_percent_of_their_mean_size": 20.3}}}]}